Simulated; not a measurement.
{"series": "Wet etching by H₂O₂ with HCl, as an oxidant, with 3 further water molecules: A bond on an edge of a ten-atom cage cut from silicon and capped with H, as on a (100) face", "what_changes": "the centre's groups", "about": "These values are gathered from the members' own records, and the series may have further members that aren't given here. A pair of members is compared in the methods that have both. The methods disagree on it if two put it in opposite orders, each by more than any stated margin, and it's otherwise too close to tell if one is within that margin. Signs are counted likewise. A percentage is null where the mean size is within the margin. Agreement between methods doesn't show that they're right.", "quantities": [{"quantity": "the free-energy barrier at 25 °C, in kJ/mol, as the largest rise from the separate reactants, their complex or an intermediate", "methods_and_checks": ["Each cluster is a free molecule, whose name gives the bond that breaks after a dash, or as atoms 1 and 2 of its SMILES, and one step's rate isn't a film's etch rate. The functionals' values are def2-TZVPD single points by PySCF 2.15.1, in SMD water unless another continuum is named, on B3LYP-D4's structures, which a learned potential proposed, and with B3LYP-D4's vibrations. Any CCSD(T) is Psi4 1.11's DLPNO, with MP2's correction to the basis limit and ωB97M-V's solvation. The separate reactants are the cluster alone, and the etchant with its waters, each at 1 mol/L but for water, which is pure. Every method's barrier is along the path whose top is the lowest found by ωB97M-V, though it may start from a minimum beside that path, and every method's highest free energy is on that same path, which needn't be the lowest by the other methods. These calculations missed their check against measurements. ωB97M-V's barriers are 13 kJ/mol (17%) off on average for molecules in water, and order 49 of 53 clearly different pairs rightly, but its differences are about as far off as the measured ones are large. Against films' etch rates it's 27 kJ/mol (30%) off for Si, Ge and their compounds, and 44 (54%) too low for metals' oxides. It orders only 24 of 35 clear pairs of films rightly, and wrongly makes nitride faster than silica in dilute HF, and Ge slower than Si in H₂O₂.", "In our oxidations by peroxides, ωB97M-V is on average 14 kJ/mol (about 12% of the barrier) above CCSD(T) at 100 highest saddles whose O–O is over 1.7 Å, by up to 49, but on average level with it at 292 shorter ones. So a barrier with a long O–O is probably too high, and its choice between two mechanisms with unlike O–O lengths is unreliable.", "The products' complex is the lowest oxidised form that was found, which may lie further steps beyond the last saddle.", "The etchant's parts start together, and the cost of bringing them together from a dilute bath is left out."], "members": [{"member": "SiH₂–Si on an edge of a ten-atom cage cut from silicon and capped with H, as on a (100) face", "note": "Oxidation in one step. Its zero leaves out the coming together of Cl⁻, H₃O⁺ and H₂O₂ from a dilute bath, whose free energy is +42 kJ/mol by ωB97M-V at 1 mol/L, from three waters round each. Its record lists a doubt.", "ωB97M-V": 130.4, "PBE0-D3(BJ)": 127.0, "r²SCAN-D4": 102.2, "LC-ωPBE-D3(BJ)": 148.9, "ωB97M-V in C-PCM": 140.5}, {"member": "SiH(OH)–Si on an edge of a ten-atom cage cut from silicon and capped with H, as on a (100) face", "note": "Oxidation in several steps. Its zero leaves out the coming together of Cl⁻, H₃O⁺ and H₂O₂ from a dilute bath, whose free energy is +42 kJ/mol by ωB97M-V at 1 mol/L, from three waters round each.", "ωB97M-V": 101.5, "PBE0-D3(BJ)": 94.8, "r²SCAN-D4": 74.5, "LC-ωPBE-D3(BJ)": 113.7, "ωB97M-V in C-PCM": 107.8}, {"member": "SiHF–Si on an edge of a ten-atom cage cut from silicon and capped with H, as on a (100) face", "note": "Oxidation in one step. Its zero leaves out the coming together of Cl⁻, H₃O⁺ and H₂O₂ from a dilute bath, whose free energy is +42 kJ/mol by ωB97M-V at 1 mol/L, from three waters round each.", "ωB97M-V": 85.2, "PBE0-D3(BJ)": 83.5, "r²SCAN-D4": 55.5, "LC-ωPBE-D3(BJ)": 102.1, "ωB97M-V in C-PCM": 94.9}, {"member": "Si(OH)₂–Si on an edge of a ten-atom cage cut from silicon and capped with H, as on a (100) face", "note": "Oxidation in several steps. Its zero leaves out the coming together of Cl⁻, H₃O⁺ and H₂O₂ from a dilute bath, whose free energy is +42 kJ/mol by ωB97M-V at 1 mol/L, from three waters round each.", "ωB97M-V": 98.9, "PBE0-D3(BJ)": 82.0, "r²SCAN-D4": 57.7, "LC-ωPBE-D3(BJ)": 115.8, "ωB97M-V in C-PCM": 95.7}, {"member": "Si(OH)F–Si on an edge of a ten-atom cage cut from silicon and capped with H, as on a (100) face", "note": "Oxidation in several steps. Its zero leaves out the coming together of Cl⁻, H₃O⁺ and H₂O₂ from a dilute bath, whose free energy is +42 kJ/mol by ωB97M-V at 1 mol/L, from three waters round each.", "ωB97M-V": 70.3, "PBE0-D3(BJ)": 64.9, "r²SCAN-D4": 48.8, "LC-ωPBE-D3(BJ)": 86.7, "ωB97M-V in C-PCM": 68.5}, {"member": "SiF₂–Si on an edge of a ten-atom cage cut from silicon and capped with H, as on a (100) face", "note": "Oxidation in several steps. Its zero leaves out the coming together of Cl⁻, H₃O⁺ and H₂O₂ from a dilute bath, whose free energy is +42 kJ/mol by ωB97M-V at 1 mol/L, from three waters round each.", "ωB97M-V": 72.7, "PBE0-D3(BJ)": 71.3, "LC-ωPBE-D3(BJ)": 85.9, "ωB97M-V in C-PCM": 89.0}]}, {"quantity": "the path's highest free energy above the separate reactants at 25 °C, in kJ/mol", "methods_and_checks": ["Each cluster is a free molecule, whose name gives the bond that breaks after a dash, or as atoms 1 and 2 of its SMILES, and one step's rate isn't a film's etch rate. The functionals' values are def2-TZVPD single points by PySCF 2.15.1, in SMD water unless another continuum is named, on B3LYP-D4's structures, which a learned potential proposed, and with B3LYP-D4's vibrations. Any CCSD(T) is Psi4 1.11's DLPNO, with MP2's correction to the basis limit and ωB97M-V's solvation. The separate reactants are the cluster alone, and the etchant with its waters, each at 1 mol/L but for water, which is pure. Every method's barrier is along the path whose top is the lowest found by ωB97M-V, though it may start from a minimum beside that path, and every method's highest free energy is on that same path, which needn't be the lowest by the other methods. These calculations missed their check against measurements. ωB97M-V's barriers are 13 kJ/mol (17%) off on average for molecules in water, and order 49 of 53 clearly different pairs rightly, but its differences are about as far off as the measured ones are large. Against films' etch rates it's 27 kJ/mol (30%) off for Si, Ge and their compounds, and 44 (54%) too low for metals' oxides. It orders only 24 of 35 clear pairs of films rightly, and wrongly makes nitride faster than silica in dilute HF, and Ge slower than Si in H₂O₂.", "In our oxidations by peroxides, ωB97M-V is on average 14 kJ/mol (about 12% of the barrier) above CCSD(T) at 100 highest saddles whose O–O is over 1.7 Å, by up to 49, but on average level with it at 292 shorter ones. So a barrier with a long O–O is probably too high, and its choice between two mechanisms with unlike O–O lengths is unreliable.", "The products' complex is the lowest oxidised form that was found, which may lie further steps beyond the last saddle.", "The etchant's parts start together, and the cost of bringing them together from a dilute bath is left out."], "members": [{"member": "SiH₂–Si on an edge of a ten-atom cage cut from silicon and capped with H, as on a (100) face", "ωB97M-V": 130.4, "PBE0-D3(BJ)": 127.0, "r²SCAN-D4": 102.2, "LC-ωPBE-D3(BJ)": 148.9, "ωB97M-V in C-PCM": 140.5}, {"member": "SiH(OH)–Si on an edge of a ten-atom cage cut from silicon and capped with H, as on a (100) face", "ωB97M-V": 101.5, "PBE0-D3(BJ)": 94.8, "r²SCAN-D4": 74.5, "LC-ωPBE-D3(BJ)": 113.7, "ωB97M-V in C-PCM": 107.8}, {"member": "SiHF–Si on an edge of a ten-atom cage cut from silicon and capped with H, as on a (100) face", "ωB97M-V": 85.2, "PBE0-D3(BJ)": 83.5, "r²SCAN-D4": 55.5, "LC-ωPBE-D3(BJ)": 102.1, "ωB97M-V in C-PCM": 94.9}, {"member": "Si(OH)₂–Si on an edge of a ten-atom cage cut from silicon and capped with H, as on a (100) face", "ωB97M-V": 98.9, "PBE0-D3(BJ)": 82.0, "r²SCAN-D4": 57.7, "LC-ωPBE-D3(BJ)": 115.8, "ωB97M-V in C-PCM": 95.7}, {"member": "Si(OH)F–Si on an edge of a ten-atom cage cut from silicon and capped with H, as on a (100) face", "ωB97M-V": 70.3, "PBE0-D3(BJ)": 64.9, "r²SCAN-D4": 48.8, "LC-ωPBE-D3(BJ)": 86.7, "ωB97M-V in C-PCM": 68.5}, {"member": "SiF₂–Si on an edge of a ten-atom cage cut from silicon and capped with H, as on a (100) face", "ωB97M-V": 72.7, "PBE0-D3(BJ)": 71.3, "LC-ωPBE-D3(BJ)": 85.9, "ωB97M-V in C-PCM": 89.0}]}]}